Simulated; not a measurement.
{"series": "Adsorption of the methylaluminium chlorides on Si(100)-(2×1), with one OH and one H on each dimer, and every OH on the same side of the row, beyond DFT", "what_changes": "the number of Cl", "about": "These values are gathered from the members' own records, and the series may have further members that aren't given here. A pair of members is compared in the methods that have both. The methods disagree on it if two put it in opposite orders, each by more than any stated margin, and it's otherwise too close to tell if one is within that margin. Signs are counted likewise. A percentage is null where the mean size is within the margin. Agreement between methods doesn't show that they're right.", "quantities": [{"quantity": "adsorption energy, in eV", "methods_and_checks": ["Plane-wave PAW DFT, with one adsorbate in a periodic slab's cell. A learned potential proposed the poses, r²SCAN+rVV10 relaxed the best, and the other functionals took its lowest structure, which they relaxed again on metals and left as it was elsewhere, so another form may be lower in them. Each value is for the lowest structure found in which the adsorbate stays whole, counted from the clean slab and the free adsorbate, and is negative for binding. A member that reacted in every start, or in effect in its lowest structure, is missing. Reactions weren't searched for and no barrier was calculated, so a member with no remark on a lower product may be only metastable too. Members can also differ in their cell, as each one's coverage shows, and unlike surfaces in their slab's thickness and in how fully they're ended. The methods beyond DFT are single points on r²SCAN+rVV10's structures. The RPA takes the whole slab and PBEsol's orbitals, and rSE adds renormalised single excitations. A CCSD(T)-corrected value is RPA+rSE's on the slab, or failing that r²SCAN+rVV10's, plus CCSD(T)'s difference from it on a capped cluster."], "members": [{"member": "AlMe3", "note": "0.8 per nm²; Al bonded to the surface's O at 1.95 Å; counted from a metastable form of the clean slab; counted from the monomer, though its vapour can be largely dimers; the search also met a lower product of a reaction, at -1.91 eV in r²SCAN+rVV10; in r²SCAN+rVV10 its class is unchecked against measurements; in CCSD(T) its class is unchecked against measurements", "CCSD(T)-corrected": -1.25, "RPA+rSE": -1.28, "RPA": -1.09, "r²SCAN+rVV10": -1.3, "rev-vdW-DF2": -1.15, "RPBE-D3": -1.03, "HSE06-D3": -1.31, "ωB97M-V": -1.34}, {"member": "AlMe2Cl", "note": "0.8 per nm²; Al bonded to the surface's O at 1.91 Å, hydrogen-bonded; counted from a metastable form of the clean slab; counted from the monomer, though its vapour can be largely dimers; in r²SCAN+rVV10 its class is unchecked against measurements; in CCSD(T) its class is unchecked against measurements", "CCSD(T)-corrected": -1.58, "RPA+rSE": -1.61, "RPA": -1.42, "r²SCAN+rVV10": -1.62, "rev-vdW-DF2": -1.49, "RPBE-D3": -1.32, "HSE06-D3": -1.65, "ωB97M-V": -1.66}, {"member": "AlCl3", "note": "0.8 per nm²; Al bonded to the surface's O at 1.84 Å, hydrogen-bonded; counted from a metastable form of the clean slab; counted from the monomer, though its vapour can be largely dimers; in r²SCAN+rVV10 its class is unchecked against measurements; in CCSD(T) its class is unchecked against measurements", "CCSD(T)-corrected": -1.98, "RPA+rSE": -1.98, "RPA": -1.81, "r²SCAN+rVV10": -2.0, "rev-vdW-DF2": -1.84, "RPBE-D3": -1.67, "HSE06-D3": -2.07, "ωB97M-V": -2.06}], "agreement": {"margin": 0.05, "all methods": {"on_each_member's_sign": {"agree": 3, "disagree": 0}, "on_each_pair's_order": {"agree": 3, "disagree": 0}}, "RPA+rSE against CCSD(T)-corrected": {"on_each_member's_sign": {"agree": 3, "disagree": 0}, "on_each_pair's_order": {"agree": 3, "disagree": 0}, "mean_difference": -0.02, "mean_absolute_difference_as_percent_of_the_mean_size": 1.2, "mean_absolute_difference_in_changes_between_members_as_percent_of_their_mean_size": 4.1}, "RPA against CCSD(T)-corrected": {"on_each_member's_sign": {"agree": 3, "disagree": 0}, "on_each_pair's_order": {"agree": 3, "disagree": 0}, "mean_difference": 0.163, "mean_absolute_difference_as_percent_of_the_mean_size": 10.2, "mean_absolute_difference_in_changes_between_members_as_percent_of_their_mean_size": 1.4}, "r²SCAN+rVV10 against CCSD(T)-corrected": {"on_each_member's_sign": {"agree": 3, "disagree": 0}, "on_each_pair's_order": {"agree": 3, "disagree": 0}, "mean_difference": -0.0367, "mean_absolute_difference_as_percent_of_the_mean_size": 2.3, "mean_absolute_difference_in_changes_between_members_as_percent_of_their_mean_size": 4.1}, "rev-vdW-DF2 against CCSD(T)-corrected": {"on_each_member's_sign": {"agree": 3, "disagree": 0}, "on_each_pair's_order": {"agree": 3, "disagree": 0}, "mean_difference": 0.11, "mean_absolute_difference_as_percent_of_the_mean_size": 6.9, "mean_absolute_difference_in_changes_between_members_as_percent_of_their_mean_size": 6.8}, "RPBE-D3 against CCSD(T)-corrected": {"on_each_member's_sign": {"agree": 3, "disagree": 0}, "on_each_pair's_order": {"agree": 3, "disagree": 0}, "mean_difference": 0.263, "mean_absolute_difference_as_percent_of_the_mean_size": 16.4, "mean_absolute_difference_in_changes_between_members_as_percent_of_their_mean_size": 12.3}, "HSE06-D3 against CCSD(T)-corrected": {"on_each_member's_sign": {"agree": 3, "disagree": 0}, "on_each_pair's_order": {"agree": 3, "disagree": 0}, "mean_difference": -0.0733, "mean_absolute_difference_as_percent_of_the_mean_size": 4.6, "mean_absolute_difference_in_changes_between_members_as_percent_of_their_mean_size": 4.1}, "ωB97M-V against CCSD(T)-corrected": {"on_each_member's_sign": {"agree": 3, "disagree": 0}, "on_each_pair's_order": {"agree": 3, "disagree": 0}, "mean_difference": -0.0833, "mean_absolute_difference_as_percent_of_the_mean_size": 5.2, "mean_absolute_difference_in_changes_between_members_as_percent_of_their_mean_size": 1.4}}}]}